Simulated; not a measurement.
{"formula": "RbTiSeS2", "space_group": "P-1", "property": "effective masses", "method": {"name": "r²SCAN+rVV10 without spin–orbit coupling or phonons, as the bare bands' conductivity masses, averaged over each edge's carriers at 300 K", "program": "The DFT code and BoltzTraP2 26.3.1"}, "notes": ["A carrier's mass is the harmonic mean over directions.", "The distance to the next band is the least at one k-point, among the states within 0.1 eV of the edge.", "Coordinates of k are in the reciprocal axes of the conventional cell."], "caution": "Some of these results are doubtful; see the notes after them.", "values": {"electron_mass_mₑ": 1.8, "electron_masses_by_direction_mₑ": {"at 7° from a": 0.86, "at 6° from the normal to the ab plane": 2.4, "at 11° from the normal to the ac plane": 11}, "electron_density_of_states_mass_mₑ": 3.9, "effective_density_of_conduction_states_at_300_K_per_cm3": 2e+20, "conduction_bottom_at": "near k = (−0.56, 0.34, 0.47)", "distance_to_the_next_conduction_band_eV": 0.14, "hole_mass_mₑ": 1.2, "hole_masses_by_direction_mₑ": {"at 18° from the normal to the ab plane": 0.58, "at 4° from b": 1.4, "at 22° from [10−1]": 49}, "hole_density_of_states_mass_mₑ": 3.2, "effective_density_of_valence_states_at_300_K_per_cm3": 1.4e+20, "valence_top_at": "near k = (0.31, −0.53, 0.21)", "distance_to_the_next_valence_band_eV": 0.6}, "structure": {"cell": {"a": 6.31, "b": 6.323, "c": 7.992, "alpha": 92.18, "beta": 114.09, "gamma": 111.21}, "sites": [["Rb", "2i", 0.2259, 0.1572, 0.3791], ["Ti", "2i", 0.2262, 0.5135, 0.9389], ["Se", "2i", 0.2035, 0.6186, 0.6293], ["S", "2i", 0.2225, 0.6673, 0.2056], ["S", "2i", 0.3395, 0.211, 0.9759]], "relaxed_in": "r²SCAN+rVV10", "starting_structure": "a guess, made by putting other elements into another crystal's structure, and relaxing or resizing it with learned potentials"}, "ground_state": {"method": "r²SCAN+rVV10", "program": "dft", "energy_above_hull_meV_per_atom": 12, "magnetic_order": "none"}, "notes_on_the_results": {"notes": ["HSE06 puts the valence top at zone-boundary point k = (0.5, −0.5, 0), so the holes' masses may differ from these.", "The gap of these bands, 0.90 eV, is well under HSE06's with spin–orbit coupling, 1.55, so their edges may be other states than the real ones, or have other shapes.", "The remaining notes are on the crystal's structure and ground state.", "At its size, the gap in r²SCAN+rVV10 is typically 20 to 40% too narrow, by our tests, and can be under half the real one."], "on_the_method": {"known_error": "These bands' gap is far from HSE06's, which our tests don't cover, and a light band's mass can then be off by a factor of two or more."}}, "run_times": {"this_property": ["r²SCAN+rVV10 single point with band energies, 6 runs (10 atoms, 90 k-points): from 8 s (bands at 292 k-points) to 18 s (bands at 320 k-points) on 16 vCPUs, summing to 84 s.", "BoltzTraP2, band interpolation and Boltzmann transport (10 atoms, 3 bands, 620 irreducible k-points): 8 s on 4 vCPUs (AMD EPYC).", "Together these used 23 vCPU-minutes."]}}